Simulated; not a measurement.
{"formula": "Ba3InRhO6", "space_group": "R-3c", "property": "Bader charges", "method": {"name": "r²SCAN, with Bader's analysis of the density", "program": "our DFT code", "known_error": "In our tests on over 100 crystals, our DFT code's and VASP's mean charges of an element differed by 0.01 e in the median, and by about 0.3 e at most, in perchlorates, where our DFT code's match a calculation with all the electrons."}, "notes": ["A Bader charge is not an oxidation state: in a salt it's usually smaller, and in an alloy it also counts how the atoms share the space.", "Our own script averages the atoms' charges, and gives any maximum of the density on a bond between two like atoms of a non-metal or metalloid to those atoms.", "The remaining notes are on the crystal's structure and ground state.", "The gap of an oxide of Zn, Cd, In or tetravalent Sn in r²SCAN is often half the real one."], "structure": {"cell": {"a": 10.16, "c": 11.635}, "sites": [["Ba", "18e", 0.3678, 0, 0.25], ["In", "6a", 0, 0, 0.25], ["Rh", "6b", 0, 0, 0], ["O", "36f", 0.018, 0.1647, 0.3843]], "relaxed_in": "r²SCAN", "starting_structure": "a guess, made by putting other elements into another crystal's structure, and relaxing or resizing it with learned potentials"}, "values": {"mean_charges_e": {"Ba": 1.54, "In": 1.79, "Rh": 1.22, "O": -1.27}, "mean_basin_volumes_Å3": {"Ba": 22.7, "In": 13.5, "Rh": 11.7, "O": 13.4}}, "ground_state": {"method": "r²SCAN", "program": "our DFT code", "energy_above_hull_meV_per_atom": 0, "magnetic_order": "none"}, "run_times": {"this_property": ["Our DFT code, r²SCAN single point with Bader charges (22 atoms, 128 k-points): 27 s on 4 vCPUs (AMD EPYC)."]}}